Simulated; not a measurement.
{"formula": "Fr2VSe2S", "space_group": "C2/m", "property": "Bader charges", "method": {"name": "r²SCAN+rVV10, with Bader's analysis of the density", "program": "our DFT code", "known_error": "In our tests on over 100 crystals, our DFT code's and VASP's mean charges of an element differed by 0.01 e in the median, and by about 0.3 e at most, in perchlorates, where our DFT code's match a calculation with all the electrons."}, "notes": ["A Bader charge is not an oxidation state: in a salt it's usually smaller, and in an alloy it also counts how the atoms share the space.", "Our own script averages the atoms' charges, and gives any maximum of the density on a bond between two like atoms of a non-metal or metalloid to those atoms.", "The values leave out spin–orbit coupling.", "The remaining notes are on the crystal's structure and ground state.", "Nearly all the compounds of Fr from which the hull is built are copies of like elements' compounds, so a missing competing phase is likelier than usual."], "caution": "The crystal's structure or ground state is in some doubt; see the notes after the results.", "values": {"mean_charges_e": {"Fr": 0.81, "V": 1.43, "Se": -1.01, "S": -1.03}, "mean_basin_volumes_Å3": {"Fr": 44.2, "V": 10.9, "Se": 44.1, "S": 32.9}}, "structure": {"cell": {"a": 14.323, "b": 7.454, "c": 10.356, "beta": 126.57}, "sites": [["Fr", "4i", 0.0781, 0, 0.3466], ["Fr", "4i", 0.2837, 0, 0.1793], ["V", "4i", 0.4018, 0, 0.8448], ["Se", "4i", 0.2181, 0, 0.7764], ["Se", "4i", 0.3998, 0, 0.6233], ["S", "4g", 0, 0.2636, 0]], "relaxed_in": "r²SCAN+rVV10", "starting_structure": "a guess, made by putting other elements into another crystal's structure, with its cell estimated from like compounds, by learned potentials and a fit to DFT's volumes"}, "ground_state": {"method": "r²SCAN+rVV10", "program": "our DFT code", "energy_above_hull_meV_per_atom": 8, "magnetic_order": "none"}, "notes_on_the_results": {"notes": ["The remaining notes are on the crystal's structure and ground state.", "At its size, the gap in r²SCAN+rVV10 is typically 20 to 40% too narrow, by our tests, and can be under half the real one."]}, "run_times": {"this_property": ["Our DFT code, r²SCAN+rVV10 single point with Bader charges (12 atoms, 96 k-points): 26 s on 16 vCPUs (Intel Xeon)."]}}